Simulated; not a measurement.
{"title": "Ordered monolayers of R–COOH (R = octadecyl) on bare Cu(111)", "method": "Plane-wave PAW DFT in VASP 6.6.1, at 0 K with no vibrations. rev-vdW-DF2 relaxed the structures, and r²SCAN+rVV10, optB88-vdW and BEEF-vdW are single points on those. The three vdW-DFs use VASP's recommended PAW datasets at 500 eV, and r²SCAN+rVV10 harder ones at 600 eV. The single points have real-space projectors, a dipole correction and on a metal a finer mesh of k-points than the relaxations. Smearing is Gaussian, of 0.15 eV on a metal and otherwise 0.03, and energies are extrapolated to none. At each density, rigid molecules with extended chains were packed from random starts, the learned potential PET-MAD-S with D3 relaxed and varied the best of those, and DFT relaxed the lowest few. The free molecule is the lowest of up to four conformers, with its chain extended.", "known_errors": "This kind of calculation missed our marks against measured monolayers, each of which was compared at its measured density, or else at the one with the lowest energy per molecule. For 33 layers the change of work function was off by 0.5 to 0.6 eV (69 to 87%, by the functional), mostly too negative, which is about as poor as guessing one value. Only 8 of those were measured from a clean face, and there rev-vdW-DF2 was off by 0.4 eV (56%). The tilts of 22 were off by 23° (109%), mostly too large. The thicknesses of 13 were off by 18%, and the densities of 18 by 19%, both mostly too small. The energies are unchecked. A second, harder search of 55 random layers found a packing over 0.1 eV lower for 3 of them, by up to 0.3 eV (16%). It moved their changes of work function, which depend strongly on the packing, by about 0.14 eV (12%) on average, and by up to 1.6 eV. Finer k-points moved 16 layers' energies by at most 0.02 eV (0.3% on average). The layer is a perfect crystal with at most three molecules in its cell, on a flat face. So small a cell can space the heads unevenly, which overstates a layer's crowding. A real layer has disordered chains, domains and pinholes, and may rebuild the face, as thiolates do on Cu, Ag and Au by binding adatoms. The search started from the stated form of the head, with acidic protons free to move, so another form may be lower. No barrier to forming the layer, or to its falling apart, was calculated. The energies leave out the entropy that a gas loses on binding, and any solvent, so they don't by themselves say which density forms. ", "face": {"name": "bare Cu(111)", "made": "The slab was cut from the bulk crystal, with 4 atomic layers. The lowest 2 are held at the bulk's places. It keeps the lattice constants of r²SCAN+rVV10, and was relaxed again in each layer's own cell."}, "molecule": {"formula": "C₁₉H₃₈O₂", "smiles": "OC(=O)CCCCCCCCCCCCCCCCCC", "R": "octadecyl"}, "equation": "R–COOH → RCOO* + ½ H₂", "notation": "* marks what is on the face, and a negative energy is downhill from the clean face and the gas. A tilt is from the face's normal, and the thickness runs from the clean face's highest atom to each molecule's highest, both other than H, and is averaged over the cell's molecules. The change of work function is that of the vacuum level over the face, against that under the slab.", "layers": [{"molecules_per_nm²": 5.21, "area_per_molecule_Å²": 19.2, "molecules_in_the_cell": 2, "k_points": "5×10", "energy_of_the_equation_per_molecule_eV": {"rev-vdW-DF2": -2.08, "r²SCAN+rVV10": -2.33, "optB88-vdW": -2.83, "BEEF-vdW": -1.49}, "energy_per_area_in_rev-vdW-DF2_eV_per_nm²": -10.8, "change_of_work_function_eV": {"rev-vdW-DF2": -1.03, "r²SCAN+rVV10": -1.08, "optB88-vdW": -0.99, "BEEF-vdW": -0.84}, "work_function_of_the_clean_slab_eV": {"rev-vdW-DF2": 5.07, "r²SCAN+rVV10": 4.95, "optB88-vdW": 5.11, "BEEF-vdW": 4.99}, "tilt_of_each_tail_degrees": [26, 26], "thickness_Å": 23.2, "gauche_bonds_within_the_cell's_tails": 0, "each_molecule's_bonds_to_the_face_Å": ["O–Cu 1.99, O–Cu 2.03", "O–Cu 1.98, O–Cu 2.03"], "packings_relaxed_with_the_potential": 80, "DFT's_other_packings_above_it_eV_per_molecule": [0.13]}, {"molecules_per_nm²": 4.55, "area_per_molecule_Å²": 22.0, "molecules_in_the_cell": 1, "k_points": "8×9", "energy_of_the_equation_per_molecule_eV": {"rev-vdW-DF2": -2.06, "r²SCAN+rVV10": -2.3, "optB88-vdW": -2.81, "BEEF-vdW": -1.46}, "energy_per_area_in_rev-vdW-DF2_eV_per_nm²": -9.4, "change_of_work_function_eV": {"rev-vdW-DF2": -1.14, "r²SCAN+rVV10": -1.2, "optB88-vdW": -1.1, "BEEF-vdW": -0.96}, "work_function_of_the_clean_slab_eV": {"rev-vdW-DF2": 5.07, "r²SCAN+rVV10": 4.94, "optB88-vdW": 5.08, "BEEF-vdW": 4.98}, "tilt_of_each_tail_degrees": [40], "thickness_Å": 20.5, "gauche_bonds_within_the_cell's_tails": 0, "each_molecule's_bonds_to_the_face_Å": ["O–Cu 1.98, O–Cu 2.01"], "packings_relaxed_with_the_potential": 80, "DFT's_other_packings_above_it_eV_per_molecule": [0.01, 0.03]}, {"molecules_per_nm²": 3.64, "area_per_molecule_Å²": 27.4, "molecules_in_the_cell": 1, "k_points": "7×10", "energy_of_the_equation_per_molecule_eV": {"rev-vdW-DF2": -2.01, "r²SCAN+rVV10": -2.29, "optB88-vdW": -2.73, "BEEF-vdW": -1.44}, "energy_per_area_in_rev-vdW-DF2_eV_per_nm²": -7.3, "change_of_work_function_eV": {"rev-vdW-DF2": -0.91, "r²SCAN+rVV10": -0.96, "optB88-vdW": -0.81, "BEEF-vdW": -0.75}, "work_function_of_the_clean_slab_eV": {"rev-vdW-DF2": 5.07, "r²SCAN+rVV10": 4.95, "optB88-vdW": 5.08, "BEEF-vdW": 4.99}, "tilt_of_each_tail_degrees": [52], "thickness_Å": 16.9, "gauche_bonds_within_the_cell's_tails": 0, "each_molecule's_bonds_to_the_face_Å": ["O–Cu 2.00, O–Cu 2.01"], "packings_relaxed_with_the_potential": 77, "DFT's_other_packings_above_it_eV_per_molecule": [0.02, 0.09]}], "between_the_densities": {"molecules_per_nm²_with_the_lowest_energy_per_molecule": {"rev-vdW-DF2": 5.21, "r²SCAN+rVV10": 5.21, "optB88-vdW": 5.21, "BEEF-vdW": 5.21}, "one_density_is_within_0.05_eV_of_the_lowest_in_every_method": true, "energy_of_each_added_molecule_eV": {"from 3.64 to 4.55 per nm²": {"rev-vdW-DF2": -2.3, "r²SCAN+rVV10": -2.3, "optB88-vdW": -3.1, "BEEF-vdW": -1.6}, "from 4.55 to 5.21 per nm²": {"rev-vdW-DF2": -2.2, "r²SCAN+rVV10": -2.5, "optB88-vdW": -3.0, "BEEF-vdW": -1.6}}, "note": "An added molecule's energy is a small difference between two layers, which magnifies their errors several times."}, "structure_of_one_layer": {"molecules_per_nm²": 4.55, "cell_Å": [[-2.518, 4.36, 0.0], [-3.776, -2.18, 0.0], [0.0, 0.0, 48.0]], "atoms_Å": ["Cu -2.52 1.45 1.00 held", "Cu -1.26 0.73 3.06 held", "Cu -0.00 0.03 5.18", "Cu -5.00 1.48 7.15", "Cu -1.26 -0.73 1.00 held", "Cu -2.52 2.91 3.06 held", "Cu -1.22 2.19 5.14", "Cu -3.76 -0.68 7.31", "Cu -3.78 -0.73 1.00 held", "Cu -2.52 -1.45 3.06 held", "Cu -3.76 2.21 5.12", "Cu -2.48 1.48 7.14", "Cu -5.04 1.45 1.00 held", "Cu -3.78 0.73 3.06 held", "Cu -2.50 -0.00 5.15", "Cu -1.22 -0.73 7.27", "O -1.34 -0.92 9.23", "C -2.42 -0.61 9.85", "O -3.55 -0.39 9.30", "C -2.32 -0.46 11.35", "C -2.53 0.99 11.81", "C -2.07 1.17 13.26", "C -2.32 2.57 13.82", "C -1.71 2.77 15.21", "C -2.01 4.14 15.81", "C -1.34 4.38 17.16", "C -1.68 5.73 17.78", "C -0.97 5.99 19.11", "C -1.32 7.33 19.74", "C -0.61 7.58 21.07", "C -0.96 8.93 21.71", "C -0.25 9.17 23.04", "C -0.60 10.51 23.68", "C 0.10 10.73 25.02", "C -0.24 12.06 25.68", "C 0.42 12.24 27.05", "C 0.11 13.59 27.70", "H -1.32 -0.81 11.65", "H -3.07 -1.12 11.82", "H -3.59 1.25 11.69", "H -1.96 1.67 11.15", "H -0.99 0.95 13.32", "H -2.57 0.42 13.90", "H -1.91 3.32 13.13", "H -3.41 2.76 13.87", "H -0.61 2.63 15.15", "H -2.07 1.98 15.90", "H -3.11 4.26 15.92", "H -1.69 4.93 15.10", "H -1.63 3.57 17.87", "H -0.24 4.29 17.05", "H -1.41 6.54 17.07", "H -2.78 5.81 17.92", "H -1.23 5.17 19.82", "H 0.12 5.92 18.97", "H -2.42 7.40 19.89", "H -1.07 8.15 19.03", "H -0.86 6.77 21.78", "H 0.48 7.53 20.91", "H -2.06 8.99 21.86", "H -0.71 9.75 21.00", "H -0.50 8.35 23.74", "H 0.85 9.10 22.89", "H -1.69 10.58 23.82", "H -0.33 11.33 22.99", "H -0.17 9.90 25.71", "H 1.20 10.65 24.89", "H 0.07 12.89 25.01", "H -1.33 12.15 25.79", "H 0.10 11.42 27.72", "H 1.52 12.13 26.94", "H 0.61 13.69 28.68", "H -0.98 13.70 27.87", "H 0.43 14.42 27.06"]}, "run_times": ["rev-vdW-DF2 relaxation of a molecule in VASP, with the learned potential PET-MAD-S choosing the steps, 2 runs (59 atoms): 527 to 528 s each on 32 vCPUs (AMD EPYC).", "single points of a molecule in VASP, in rev-vdW-DF2, optB88-vdW, BEEF-vdW (59 atoms): 360 s on 32 vCPUs (Intel Xeon).", "single points of a molecule in VASP, in r²SCAN+rVV10 (59 atoms): 431 s on 32 vCPUs (AMD EPYC).", "rev-vdW-DF2 relaxation of a molecule in VASP, with the learned potential PET-MAD-S choosing the steps (2 atoms): 160 s on 8 vCPUs (AMD EPYC).", "single points of a molecule in VASP, in rev-vdW-DF2, optB88-vdW, BEEF-vdW (2 atoms): 206 s on 8 vCPUs (AMD EPYC).", "single points of a molecule in VASP, in r²SCAN+rVV10 (2 atoms): 183 s on 8 vCPUs (AMD EPYC).", "search over packings with the learned potential PET-MAD-S and D3 (144 atoms): 1,199 s on 32 vCPUs (AMD EPYC).", "rev-vdW-DF2 relaxation in VASP, with the learned potential PET-MAD-S choosing the steps, 11 runs (74 to 144 atoms): 2,890 to 32,838 s each on 32 vCPUs (AMD EPYC).", "rev-vdW-DF2 relaxation in VASP, with the learned potential PET-MAD-S choosing the steps, 7 runs (16 to 28 atoms): 596 to 1,694 s each on 16 vCPUs (AMD EPYC, Intel Xeon).", "single points in VASP, in rev-vdW-DF2, optB88-vdW, BEEF-vdW, 4 runs (74 to 144 atoms): 1,599 to 3,988 s each on 32 vCPUs (AMD EPYC, Intel Xeon).", "single points in VASP, in r²SCAN+rVV10, 6 runs (16 to 144 atoms): 1,141 to 7,097 s each on 32 vCPUs (AMD EPYC).", "single points in VASP, in rev-vdW-DF2, with spin, 3 runs (74 to 144 atoms): 682 to 2,131 s each on 32 vCPUs (AMD EPYC, Intel Xeon).", "single points in VASP, in rev-vdW-DF2, optB88-vdW, BEEF-vdW, 4 runs (16 to 28 atoms): 1,782 to 4,387 s each on 16 vCPUs (AMD EPYC).", "search over packings with the learned potential PET-MAD-S and D3, 2 runs (74 to 78 atoms): 421 to 519 s each on 16 vCPUs (AMD EPYC)."]}